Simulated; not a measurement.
{"material": "R-3m SrSn₂As₂(0001) on Imma MgB₇(011)", "family": "metals on semiconductors and insulators", "design": {"substrate": "MgB7", "film": "SrSn2As2", "fit": 1}, "method": "One abrupt interface between two stoichiometric slabs in vacuum, at 0 K, with the film strained to the substrate. Indices are on the axes of each space group's standard setting. Each crystal was relaxed beforehand in r²SCAN+rVV10 in VASP. The learned potential PET-MAD ranked its faces and endings, and with D3 chose the arrangement, and but for magnetic metals and some other magnets set the film's thinning and inner displacements and each slab's far face, which DFT holds as they are. r²SCAN+rVV10 in our DFT code (PAW, 480 eV, dipole correction) relaxed up to 6 Å on each side of the interface, and the same atoms of each slab alone, for up to three pairs of endings. The values are those of the pair with the highest work of separation less the cost of its two cuts, which is the potential's less what the bare slabs gain in DFT. Band edges are those of the unstrained bulk crystals in HSE06, plus any spin–orbit shift from r²SCAN in VASP, lined up by the atoms' potentials in each slab's middle, and followed to the interface along any field there.", "check_against_measurements": {"summary": "The barriers were compared with published measurements on 249 pairs, whatever face was measured and with a pair's two barriers related by its measured gap, and were 0.45 eV off for electrons and 0.53 for holes (root mean square), with the largest misses on wide gaps. Their differences between two substrates under one metal beat predicting none, though for electrons only narrowly without the gaps of over 5 eV, but those between two metals on one substrate didn't: they were 0.44 eV off against 0.38, though 70% of those measured at 0.2 eV or more had the right sign. The works were compared with those of 62 pairs, mostly from liquid drops on ceramics or glass and then raised by 28% (the median by which the solid metals' calculated surface energies exceed their liquids' measured surface tensions), and were 0.76 J/m² too high on average, most of all on nitrides, SiC and diamond, and their differences were worse than predicting none (1.04 against 0.54 J/m²). The dipole is unchecked. Where two metals' barriers were calculated to differ by 0.65 eV or more, the measured difference was typically a third of that, so a ranking of metals is the calculation's, and may not hold in real contacts. The 25 electron barriers that were calculated at 0.6 eV or less, with 1.5 eV or more for holes, were 0.5 eV too low on average. About a fifth of the library was added after this comparison: most of its magnets, ordered alloys and semimetals, every crystal of over 24 atoms, and those with Pr, Nd or a noble gas. Eleven electron barriers with those metals, seven of them Cr's, were then 0.77 eV off, or 0.43 without Cr on BN, which was 2.2 eV too low. Three more were stopped unfinished.", "properties": {"electron barrier": {"bar": "missed, with an error in a change of substrate of 0.63 eV, against a bar of 0.40 and 1.31 for predicting no change", "least_change_taken_as_resolved": "0.65 eV"}, "hole barrier": {"bar": "missed, with an error in a change of substrate of 0.80 eV, against a bar of 0.40 and 1.71 for predicting no change", "least_change_taken_as_resolved": "0.8 eV"}}, "failed": {"a barrier's change between two metals on one substrate": "an error of 0.44 eV, against a bar of 0.40 and 0.38 for predicting no change", "work of separation": "an error in a change of 1.04 J/m², against a bar of 0.45 and 0.54 for predicting no change"}}, "known_limit": "Against measurements of liquid metals on crystals with a gap, this method's works of separation did worse than predicting no change. They are those of ideal, clean faces, and can be many times the measured ones, above all on diamond, SiC and nitrides. Our DFT code often warns that a k-mesh, which is shifted off Γ, lacks the crystal's symmetry. For 107 bulk crystals with that warning, the HSE06 gaps were within 0.1 eV of VASP's. Its effect on the slabs is untested.", "warnings": ["Only those faces of MgB₇ that have small cells were tried, so it may have one of lower energy.", "Nothing tests how far the two crystals would react in time, or whether this interface could be grown. Other faces, endings or oxygen contents can give very different values."], "caution": "Some of these results are doubtful; see the notes after them.", "substrate": {"formula": "MgB7", "space_group": "Imma", "lattice_lengths_A": [5.954, 10.416, 8.092], "face": "(011)", "cells_in_the_ending": 1, "outer_planes_before_relaxing": "MgB₅, B₄ at 1.1 Å, B at 1.3 Å, B at 2.0 Å", "on_the_relaxed_bare_face": "each element's outermost atom lies at a depth of 0.0 Å for B and 0.2 Å for Mg", "hse06_gap_eV": 2.15, "r2scan_rvv10_gap_without_spin_orbit_coupling_eV": 1.67, "spin_orbit_coupling_included": false, "bare_ionisation_energy_eV": 5.92, "bare_electron_affinity_eV": 3.77}, "film": {"formula": "SrSn2As2", "space_group": "R-3m", "lattice_lengths_A": [4.23, 4.23, 26.685], "face": "(0001)", "cells_in_the_ending": 1, "outer_planes_before_relaxing": "Sn, As at 1.4 Å", "on_the_relaxed_bare_face": "each element's outermost atom lies at a depth of 0.0 Å for Sn, 1.4 Å for As and 3.4 Å for Sr", "note": "The lattice lengths are the unstrained crystal's, and the bare levels the strained film's.", "bare_work_function_eV": 3.71}, "fit": "8 cells of SrSn₂As₂(0001) on 3 of MgB₇(011), with [10-10] along [1-11], in 117.8 Å² and 368 atoms; the film is strained by −1.2% and −3.8% in the plane and +2.9% along its normal", "values": {"electron_barrier_eV": 1.34, "hole_barrier_eV": 0.81, "work_of_separation_J_per_m2": 1.26, "shortest_distance_across_A": 2.34, "interface_dipole_eV": -1.4}, "standard_errors": {"electron_barrier_eV": 0.15, "hole_barrier_eV": 0.15, "interface_dipole_eV": 0.15}, "definitions": {"electron_barrier_eV": "The substrate's conduction edge less the Fermi level.", "hole_barrier_eV": "The Fermi level less the substrate's valence edge.", "work_of_separation_J_per_m2": "The energy to part the interface into two relaxed slabs, with the film still strained.", "shortest_distance_across_A": "The shortest distance between an atom of the substrate and one of the film.", "interface_dipole_eV": "How far joining raises the film's levels against the substrate's, from where a common vacuum level puts them.", "standard_errors": "Rough allowances for tied endings, a field in a slab, charge in r²SCAN's bands or a semimetal's gap on the k-mesh. They aren't statistical, and leave out the method's own error."}, "search": ["the learned potential PET-MAD, with D3's dispersion, relaxed 32 placings, and has a work of separation of 1.17 J/m² for this one", "MgB₇ ends, before relaxing and in one cell of its face, in MgB₅, B₄ at 1.1 Å, B at 1.3 Å, B at 2.0 Å", "SrSn₂As₂ ends, before relaxing and in one cell of its face, in Sn, As at 1.4 Å"], "other_endings": [], "bonding": "shortest distance across 2.34 Å (Sn–B, the film's atom first); contacts within 1.17 times their covalent radii and 0.7 Å of both atoms' shortest: Sn–B 8.5 per nm² at 2.34–2.59 Å, Sn–Mg 2.5 per nm² at 2.75–3.00 Å", "structure": {"cell_A": [[-2.977, 6.595, 0.0], [-14.886, -6.595, 0.0], [0.0, 0.0, 50.4]], "symbols": "B B Mg B B B B B B B B B B B B Mg Mg B B B B B B B B B B B B Mg B B B B Mg B B B B B B B B B B B B Mg Mg B B B B B B B B B B B B Mg B B B B Mg B B B B B B B B B B B B Mg Mg B B B B B B B B B B B B Mg B B B B Mg B B B B B B B B B B B B Mg Mg B B B B B B B B B B B B Mg B B B B Mg B B B B B B B B B B B B Mg Mg B B B B B B B B B B B B Mg B B B B Mg B B B B B B B B B B B B Mg Mg B B B B B B B B B B B B Mg B B B B Mg B B B B B B B B B B B B Mg Mg B B B B B B B B B B B B Mg B B B B Mg B B B B B B B B B B B B Mg Mg B B B B B B B B B B B B Mg B B B B Mg B B B B B B B B B B B B Mg Mg B B B B B B B B B B B B Mg B B Sn As Sr As Sn Sn As Sr As Sn Sn As Sr As Sn Sn As Sr As Sn Sn As Sr As Sn Sn As Sr As Sn Sn As Sr As Sn Sn As Sr As Sn Sn As Sr As Sn Sn As Sr As Sn Sn As Sr As Sn Sn As Sr As Sn Sn As Sr As Sn Sn As Sr As Sn Sn As Sr As Sn Sn As Sr As Sn", "substrate_atoms": 288, "positions_from_the_learned_potential_A": [[-8.08, 2.18, 7.33], [-9.78, 2.18, 7.33], [-5.93, -2.18, 7.48], [-10.31, 0.4, 7.38], [-7.55, 0.41, 7.38], [-2.98, -0.61, 7.62], [-5.95, 0.29, 7.91], [-8.93, 1.0, 8.25], [-5.04, 2.99, 8.3], [-6.86, 2.99, 8.31], [-5.95, 4.53, 8.54], [-5.96, 1.72, 9.13], [-4.5, 4.09, 9.58], [-7.4, 4.1, 9.59], [-5.95, -1.73, 9.72], [-4.49, -0.09, 9.68], [-1.47, -0.09, 9.68], [-8.93, 1.47, 10.02], [-7.42, 2.37, 9.97], [-10.44, 2.37, 9.97], [-5.95, 4.81, 10.39], [-5.95, 1.98, 10.97], [-6.87, 3.52, 11.24], [-5.03, 3.52, 11.24], [-5.95, -1.04, 11.32], [-2.98, -0.21, 11.28], [-5.95, 0.64, 12.05], [-4.48, -0.43, 12.18], [-1.47, -0.43, 12.18], [-8.93, 1.88, 12.23], [-6.88, -2.19, 12.33], [-5.03, -2.19, 12.33], [-10.98, 0.48, 13.6], [-6.88, 0.48, 13.6], [-5.95, 3.01, 13.69], [-4.45, 5.32, 13.75], [-4.48, -1.27, 13.75], [-5.95, -2.34, 13.87], [-5.95, 5.15, 14.6], [-5.95, -0.66, 14.62], [-8.0, 1.35, 14.7], [-9.86, 1.35, 14.7], [-8.93, 2.88, 14.94], [-8.93, 0.07, 15.56], [-7.46, 2.5, 15.94], [-10.4, 2.5, 15.94], [-5.95, 3.37, 15.99], [-4.47, 4.93, 16.16], [-4.47, -1.67, 16.16], [-5.95, -0.11, 16.33], [-10.4, 0.77, 16.37], [-7.46, 0.77, 16.37], [-8.93, 3.19, 16.76], [-8.93, 0.38, 17.38], [-9.86, 1.92, 17.61], [-8.0, 1.92, 17.61], [-5.95, 3.92, 17.7], [-5.95, -1.89, 17.71], [-2.98, -0.99, 18.45], [-4.48, 4.53, 18.57], [-7.43, 4.53, 18.57], [-5.95, 0.25, 18.62], [-6.88, 2.78, 18.72], [-5.03, 2.78, 18.72], [-5.03, 5.45, 19.99], [-3.9, -1.15, 19.99], [-8.93, 1.38, 20.08], [-7.43, 3.69, 20.14], [-4.48, 3.69, 20.14], [-5.95, 2.62, 20.26], [-8.93, 3.49, 21.0], [-5.96, 4.32, 21.01], [-5.03, -0.26, 21.08], [-0.92, -0.27, 21.1], [-5.96, 1.28, 21.32], [-5.96, -1.54, 21.93], [-10.43, 0.88, 22.31], [-7.43, 0.9, 22.31], [-8.93, 1.79, 22.31], [-7.43, 3.34, 22.56], [-7.47, -3.27, 22.52], [-5.96, 4.91, 22.72], [-4.44, 5.74, 22.76], [-4.51, -0.83, 22.73], [-5.97, 1.58, 23.15], [-5.99, -1.21, 23.78], [-6.91, 0.33, 23.98], [-10.97, 0.3, 23.97], [-8.98, 2.36, 24.02], [-5.97, 3.1, 24.21], [-6.02, -2.64, 24.74], [-7.56, 2.89, 24.94], [-10.37, 2.95, 24.87], [-3.44, -1.21, 24.93], [-9.83, 1.2, 25.01], [-8.1, 1.21, 24.96], [-2.13, 2.18, 7.33], [-3.83, 2.18, 7.33], [-2.95, 4.42, 7.48], [-4.35, 0.4, 7.38], [-1.6, 0.41, 7.38], [-14.89, -0.61, 7.62], [-14.89, -6.31, 7.91], [-2.98, 1.0, 8.25], [-13.98, -3.61, 8.3], [-15.8, -3.61, 8.31], [-14.88, -2.07, 8.54], [-14.89, -4.88, 9.13], [-13.43, -2.5, 9.58], [-16.33, -2.5, 9.59], [-2.98, 4.87, 9.72], [-16.4, -0.09, 9.68], [-13.37, -0.09, 9.68], [-2.98, 1.47, 10.02], [-1.47, 2.37, 9.97], [-4.49, 2.37, 9.97], [-14.89, -1.79, 10.39], [-14.89, -4.62, 10.97], [-15.8, -3.07, 11.24], [-13.97, -3.07, 11.24], [-2.98, 5.56, 11.32], [-14.89, -0.21, 11.28], [-14.89, -5.96, 12.05], [-16.39, -0.43, 12.18], [-13.38, -0.43, 12.18], [-2.98, 1.88, 12.23], [-3.9, 4.41, 12.33], [-2.05, 4.41, 12.33], [-5.03, 0.48, 13.6], [-0.93, 0.48, 13.6], [-14.89, -3.58, 13.69], [-13.38, -1.27, 13.75], [-16.39, -1.27, 13.75], [-2.98, 4.25, 13.87], [-14.89, -1.45, 14.6], [-2.98, 5.94, 14.62], [-2.05, 1.35, 14.7], [-3.9, 1.35, 14.7], [-2.98, 2.88, 14.94], [-2.98, 0.07, 15.56], [-1.51, 2.5, 15.94], [-4.45, 2.5, 15.94], [-14.89, -3.23, 15.99], [-13.4, -1.67, 16.16], [-16.37, -1.67, 16.16], [-2.98, 6.49, 16.33], [-4.45, 0.77, 16.37], [-1.51, 0.77, 16.37], [-2.98, 3.19, 16.76], [-2.98, 0.38, 17.38], [-3.9, 1.92, 17.61], [-2.05, 1.92, 17.61], [-14.89, -2.68, 17.7], [-2.98, 4.71, 17.71], [-14.89, -0.99, 18.45], [-13.42, -2.06, 18.57], [-16.36, -2.06, 18.57], [-14.89, -6.35, 18.62], [-15.81, -3.82, 18.72], [-13.96, -3.82, 18.72], [-13.96, -1.15, 19.99], [-15.81, -1.15, 19.99], [-2.98, 1.38, 20.08], [-16.36, -2.9, 20.14], [-13.42, -2.9, 20.14], [-14.89, -3.97, 20.26], [-2.98, 3.49, 21.01], [-14.89, -2.29, 21.0], [-16.94, -0.27, 21.09], [-12.83, -0.28, 21.08], [-14.88, -5.33, 21.35], [-2.98, 5.04, 21.94], [-4.5, 0.89, 22.32], [-1.46, 0.87, 22.36], [-2.98, 1.75, 22.35], [-16.37, -3.28, 22.59], [-4.48, 3.34, 22.58], [-14.88, -1.71, 22.69], [-13.36, -0.87, 22.74], [-16.4, -0.86, 22.76], [-14.87, -5.05, 23.18], [-2.98, 5.33, 23.78], [-0.92, 0.28, 24.01], [-5.06, 0.32, 23.97], [-3.01, 2.28, 24.09], [-14.88, -3.53, 24.22], [-2.98, 3.89, 24.77], [-1.58, 2.87, 24.95], [-4.41, 2.9, 24.91], [-14.84, -1.2, 24.87], [-3.93, 1.13, 25.07], [-2.14, 1.09, 24.99], [-11.06, -4.42, 7.33], [-12.76, -4.42, 7.33], [-11.89, -2.18, 7.48], [-16.26, 0.4, 7.38], [-13.51, 0.41, 7.38], [-8.93, -0.61, 7.62], [-11.91, 0.29, 7.91], [-14.89, 1.0, 8.25], [-11.0, 2.99, 8.3], [-9.84, -3.61, 8.31], [-8.93, -2.07, 8.54], [-11.91, 1.72, 9.13], [-7.48, -2.5, 9.58], [-10.38, -2.5, 9.59], [-11.91, -1.73, 9.72], [-10.45, -0.09, 9.68], [-7.42, -0.09, 9.68], [-11.91, -5.12, 10.02], [-10.4, -4.23, 9.97], [-13.42, -4.23, 9.97], [-8.93, -1.79, 10.39], [-11.91, 1.98, 10.97], [-9.85, -3.07, 11.24], [-8.01, -3.07, 11.24], [-11.91, -1.04, 11.32], [-8.93, -0.21, 11.28], [-11.91, 0.64, 12.05], [-10.44, -0.43, 12.18], [-7.43, -0.43, 12.18], [-11.91, -4.72, 12.23], [-12.84, -2.19, 12.33], [-10.98, -2.19, 12.33], [-13.96, -6.11, 13.6], [-12.84, 0.48, 13.6], [-8.93, -3.58, 13.69], [-7.43, -1.27, 13.75], [-10.44, -1.27, 13.75], [-11.91, -2.34, 13.87], [-8.93, -1.45, 14.6], [-11.91, -0.66, 14.62], [-13.96, 1.35, 14.7], [-12.84, -5.25, 14.7], [-11.91, -3.72, 14.94], [-14.89, 0.07, 15.56], [-10.44, -4.1, 15.94], [-13.38, -4.1, 15.94], [-8.93, -3.23, 15.99], [-7.44, -1.67, 16.16], [-10.42, -1.67, 16.16], [-11.91, -0.11, 16.33], [-13.38, -5.83, 16.37], [-13.42, 0.77, 16.37], [-11.91, -3.41, 16.76], [-14.89, 0.38, 17.38], [-12.84, -4.68, 17.61], [-10.98, -4.68, 17.61], [-8.93, -2.68, 17.7], [-11.91, -1.89, 17.71], [-8.93, -0.99, 18.45], [-7.46, -2.06, 18.57], [-10.4, -2.06, 18.57], [-11.91, 0.25, 18.62], [-9.86, -3.82, 18.72], [-10.98, 2.78, 18.72], [-8.0, -1.15, 19.99], [-9.86, -1.15, 19.99], [-11.91, -5.21, 20.08], [-10.4, -2.9, 20.14], [-7.46, -2.9, 20.14], [-11.91, 2.62, 20.26], [-11.91, -3.1, 21.01], [-8.94, -2.29, 20.99], [-10.98, -0.28, 21.08], [-6.88, -0.26, 21.07], [-11.91, 1.26, 21.32], [-11.91, -1.56, 21.95], [-13.42, -5.73, 22.35], [-13.37, 0.87, 22.33], [-11.91, -4.85, 22.36], [-10.42, -3.28, 22.55], [-13.42, -3.29, 22.57], [-8.94, -1.71, 22.64], [-7.43, -0.83, 22.72], [-10.44, -0.85, 22.73], [-11.9, 1.56, 23.14], [-11.89, -1.26, 23.8], [-12.8, 0.27, 23.97], [-16.93, 0.27, 24.01], [-11.91, -4.3, 24.13], [-8.94, -3.47, 24.13], [-11.88, -2.68, 24.84], [-10.47, -3.72, 24.91], [-13.34, -3.77, 24.94], [-8.86, -1.06, 24.72], [-12.8, -5.51, 25.09], [-13.93, 1.14, 24.96], [-4.9, 1.04, 43.07], [-5.89, 3.23, 41.64], [-3.53, 2.94, 39.67], [-4.89, 1.0, 37.65], [-2.53, 0.72, 36.25], [-3.53, 2.91, 33.93], [-4.89, 0.98, 32.53], [-5.9, 3.18, 30.57], [-3.53, 2.94, 28.56], [-4.77, 1.01, 27.23], [-16.07, -3.9, 43.07], [-17.06, -1.72, 41.64], [-14.7, -2.01, 39.67], [-16.06, -3.95, 37.65], [-13.7, -4.22, 36.25], [-14.69, -2.04, 33.93], [-16.06, -3.96, 32.53], [-17.03, -1.74, 30.54], [-14.77, -1.94, 27.98], [-1.34, 2.44, 27.17], [-4.53, 5.16, 43.07], [-2.54, 0.75, 41.64], [-15.07, -6.13, 39.67], [-4.52, 5.12, 37.65], [-17.05, -1.75, 36.25], [-15.06, -6.16, 33.93], [-4.52, 5.11, 32.53], [-2.57, 0.66, 30.55], [-0.23, 0.43, 28.54], [-4.16, 4.88, 26.71], [-12.35, -2.26, 43.07], [-13.34, -0.07, 41.64], [-10.97, -0.36, 39.67], [-12.34, -2.3, 37.65], [-9.98, -2.57, 36.25], [-10.97, -0.39, 33.93], [-12.34, -2.31, 32.53], [-13.34, -0.12, 30.49], [-10.97, -0.45, 28.54], [-12.19, -2.42, 27.12], [-15.69, 0.22, 43.07], [-13.71, -4.19, 41.64], [-11.35, -4.48, 39.67], [-15.69, 0.18, 37.65], [-13.32, -0.1, 36.25], [-11.34, -4.51, 33.93], [-15.68, 0.16, 32.53], [-13.73, -4.19, 30.56], [-11.3, -4.39, 28.64], [-15.75, 0.57, 27.31], [-8.62, -0.61, 43.07], [-9.61, 1.58, 41.64], [-7.25, 1.29, 39.67], [-8.61, -0.65, 37.65], [-6.25, -0.93, 36.25], [-7.25, 1.26, 33.93], [-8.61, -0.67, 32.53], [-9.58, 1.45, 30.6], [-7.18, 1.19, 28.51], [-8.57, -0.87, 27.43], [-11.97, 1.87, 43.07], [-9.99, -2.54, 41.64], [-7.62, -2.83, 39.67], [-11.96, 1.82, 37.65], [-9.6, 1.55, 36.25], [-7.62, -2.86, 33.93], [-11.96, 1.81, 32.53], [-9.94, -2.6, 30.62], [-7.59, -3.14, 28.54], [-11.76, 1.73, 26.6], [-8.25, 3.52, 43.07], [-6.26, -0.89, 41.64], [-3.9, -1.18, 39.67], [-8.24, 3.47, 37.65], [-5.88, 3.2, 36.25], [-3.9, -1.21, 33.93], [-8.24, 3.46, 32.53], [-6.23, -1.02, 30.51], [-3.85, -1.29, 28.34], [-8.27, 3.34, 27.14]], "relaxed_positions_A": [[-8.08, 2.18, 7.33], [-9.78, 2.18, 7.33], [-5.93, -2.18, 7.48], [-10.31, 0.4, 7.38], [-7.55, 0.41, 7.38], [-2.98, -0.61, 7.62], [-5.95, 0.29, 7.91], [-8.93, 1.0, 8.25], [-5.04, 2.99, 8.3], [-6.86, 2.99, 8.31], [-5.95, 4.53, 8.54], [-5.96, 1.72, 9.13], [-4.5, 4.09, 9.58], [-7.4, 4.1, 9.59], [-5.95, -1.73, 9.72], [-4.49, -0.09, 9.68], [-1.47, -0.09, 9.68], [-8.93, 1.47, 10.02], [-7.42, 2.37, 9.97], [-10.44, 2.37, 9.97], [-5.95, 4.81, 10.39], [-5.95, 1.98, 10.97], [-6.87, 3.52, 11.24], [-5.03, 3.52, 11.24], [-5.95, -1.04, 11.32], [-2.98, -0.21, 11.28], [-5.95, 0.64, 12.05], [-4.48, -0.43, 12.18], [-1.47, -0.43, 12.18], [-8.93, 1.88, 12.23], [-6.88, -2.19, 12.33], [-5.03, -2.19, 12.33], [-10.98, 0.48, 13.6], [-6.88, 0.48, 13.6], [-5.95, 3.01, 13.69], [-4.45, 5.32, 13.75], [-4.48, -1.27, 13.75], [-5.95, -2.34, 13.87], [-5.95, 5.15, 14.6], [-5.95, -0.66, 14.62], [-8.0, 1.35, 14.7], [-9.86, 1.35, 14.7], [-8.93, 2.88, 14.94], [-8.93, 0.07, 15.56], [-7.46, 2.5, 15.94], [-10.4, 2.5, 15.94], [-5.95, 3.37, 15.99], [-4.47, 4.93, 16.16], [-4.47, -1.67, 16.16], [-5.95, -0.11, 16.33], [-10.4, 0.77, 16.37], [-7.46, 0.77, 16.37], [-8.93, 3.19, 16.76], [-8.93, 0.38, 17.38], [-9.86, 1.92, 17.61], [-8.0, 1.92, 17.61], [-5.95, 3.92, 17.7], [-5.95, -1.89, 17.71], [-2.98, -0.99, 18.45], [-4.48, 4.53, 18.57], [-7.43, 4.53, 18.57], [-5.95, 0.25, 18.62], [-6.88, 2.78, 18.72], [-5.03, 2.78, 18.72], [-5.03, 5.45, 19.99], [-3.9, -1.15, 19.99], [-8.93, 1.38, 20.08], [-7.43, 3.69, 20.14], [-4.48, 3.69, 20.14], [-5.95, 2.62, 20.26], [-8.93, 3.52, 21.01], [-5.95, 4.3, 21.0], [-5.03, -0.27, 21.08], [-0.92, -0.27, 21.1], [-5.96, 1.27, 21.33], [-5.96, -1.55, 21.94], [-10.44, 0.88, 22.32], [-7.42, 0.89, 22.33], [-8.93, 1.75, 22.37], [-7.43, 3.33, 22.6], [-7.45, -3.27, 22.56], [-5.95, 4.92, 22.64], [-4.44, 5.75, 22.76], [-4.51, -0.84, 22.72], [-5.96, 1.55, 23.17], [-5.97, -1.24, 23.79], [-6.89, 0.3, 24.0], [-10.98, 0.29, 23.98], [-8.97, 2.31, 24.1], [-5.96, 3.02, 24.28], [-6.0, -2.66, 24.8], [-7.53, 2.84, 24.97], [-10.36, 2.92, 24.93], [-3.23, -1.19, 24.8], [-9.85, 1.14, 25.06], [-8.09, 1.15, 25.04], [-2.13, 2.18, 7.33], [-3.83, 2.18, 7.33], [-2.95, 4.42, 7.48], [-4.35, 0.4, 7.38], [-1.6, 0.41, 7.38], [-14.89, -0.61, 7.62], [-14.89, -6.31, 7.91], [-2.98, 1.0, 8.25], [-13.98, -3.61, 8.3], [-15.8, -3.61, 8.31], [-14.88, -2.07, 8.54], [-14.89, -4.88, 9.13], [-13.43, -2.5, 9.58], [-16.33, -2.5, 9.59], [-2.98, 4.87, 9.72], [-16.4, -0.09, 9.68], [-13.37, -0.09, 9.68], [-2.98, 1.47, 10.02], [-1.47, 2.37, 9.97], [-4.49, 2.37, 9.97], [-14.89, -1.79, 10.39], [-14.89, -4.62, 10.97], [-15.8, -3.07, 11.24], [-13.97, -3.07, 11.24], [-2.98, 5.56, 11.32], [-14.89, -0.21, 11.28], [-14.89, -5.96, 12.05], [-16.39, -0.43, 12.18], [-13.38, -0.43, 12.18], [-2.98, 1.88, 12.23], [-3.9, 4.41, 12.33], [-2.05, 4.41, 12.33], [-5.03, 0.48, 13.6], [-0.93, 0.48, 13.6], [-14.89, -3.58, 13.69], [-13.38, -1.27, 13.75], [-16.39, -1.27, 13.75], [-2.98, 4.25, 13.87], [-14.89, -1.45, 14.6], [-2.98, 5.94, 14.62], [-2.05, 1.35, 14.7], [-3.9, 1.35, 14.7], [-2.98, 2.88, 14.94], [-2.98, 0.07, 15.56], [-1.51, 2.5, 15.94], [-4.45, 2.5, 15.94], [-14.89, -3.23, 15.99], [-13.4, -1.67, 16.16], [-16.37, -1.67, 16.16], [-2.98, 6.49, 16.33], [-4.45, 0.77, 16.37], [-1.51, 0.77, 16.37], [-2.98, 3.19, 16.76], [-2.98, 0.38, 17.38], [-3.9, 1.92, 17.61], [-2.05, 1.92, 17.61], [-14.89, -2.68, 17.7], [-2.98, 4.71, 17.71], [-14.89, -0.99, 18.45], [-13.42, -2.06, 18.57], [-16.36, -2.06, 18.57], [-14.89, -6.35, 18.62], [-15.81, -3.82, 18.72], [-13.96, -3.82, 18.72], [-13.96, -1.15, 19.99], [-15.81, -1.15, 19.99], [-2.98, 1.38, 20.08], [-16.36, -2.9, 20.14], [-13.42, -2.9, 20.14], [-14.89, -3.97, 20.26], [-2.98, 3.51, 21.02], [-14.88, -2.3, 21.0], [-16.94, -0.27, 21.09], [-12.84, -0.27, 21.09], [-14.88, -5.33, 21.34], [-2.98, 5.04, 21.95], [-4.49, 0.89, 22.33], [-1.46, 0.87, 22.36], [-2.97, 1.75, 22.37], [-16.34, -3.29, 22.59], [-4.46, 3.34, 22.64], [-14.88, -1.68, 22.64], [-13.36, -0.86, 22.75], [-16.41, -0.86, 22.74], [-14.88, -5.06, 23.2], [-2.99, 5.33, 23.79], [-0.92, 0.26, 24.03], [-5.05, 0.29, 23.97], [-2.95, 2.26, 24.14], [-14.87, -3.62, 24.3], [-2.99, 3.9, 24.82], [-1.58, 2.93, 24.99], [-4.39, 2.83, 24.97], [-15.24, -1.33, 24.84], [-3.9, 1.1, 25.06], [-2.14, 1.03, 25.04], [-11.06, -4.42, 7.33], [-12.76, -4.42, 7.33], [-11.89, -2.18, 7.48], [-16.26, 0.4, 7.38], [-13.51, 0.41, 7.38], [-8.93, -0.61, 7.62], [-11.91, 0.29, 7.91], [-14.89, 1.0, 8.25], [-11.0, 2.99, 8.3], [-9.84, -3.61, 8.31], [-8.93, -2.07, 8.54], [-11.91, 1.72, 9.13], [-7.48, -2.5, 9.58], [-10.38, -2.5, 9.59], [-11.91, -1.73, 9.72], [-10.45, -0.09, 9.68], [-7.42, -0.09, 9.68], [-11.91, -5.12, 10.02], [-10.4, -4.23, 9.97], [-13.42, -4.23, 9.97], [-8.93, -1.79, 10.39], [-11.91, 1.98, 10.97], [-9.85, -3.07, 11.24], [-8.01, -3.07, 11.24], [-11.91, -1.04, 11.32], [-8.93, -0.21, 11.28], [-11.91, 0.64, 12.05], [-10.44, -0.43, 12.18], [-7.43, -0.43, 12.18], [-11.91, -4.72, 12.23], [-12.84, -2.19, 12.33], [-10.98, -2.19, 12.33], [-13.96, -6.11, 13.6], [-12.84, 0.48, 13.6], [-8.93, -3.58, 13.69], [-7.43, -1.27, 13.75], [-10.44, -1.27, 13.75], [-11.91, -2.34, 13.87], [-8.93, -1.45, 14.6], [-11.91, -0.66, 14.62], [-13.96, 1.35, 14.7], [-12.84, -5.25, 14.7], [-11.91, -3.72, 14.94], [-14.89, 0.07, 15.56], [-10.44, -4.1, 15.94], [-13.38, -4.1, 15.94], [-8.93, -3.23, 15.99], [-7.44, -1.67, 16.16], [-10.42, -1.67, 16.16], [-11.91, -0.11, 16.33], [-13.38, -5.83, 16.37], [-13.42, 0.77, 16.37], [-11.91, -3.41, 16.76], [-14.89, 0.38, 17.38], [-12.84, -4.68, 17.61], [-10.98, -4.68, 17.61], [-8.93, -2.68, 17.7], [-11.91, -1.89, 17.71], [-8.93, -0.99, 18.45], [-7.46, -2.06, 18.57], [-10.4, -2.06, 18.57], [-11.91, 0.25, 18.62], [-9.86, -3.82, 18.72], [-10.98, 2.78, 18.72], [-8.0, -1.15, 19.99], [-9.86, -1.15, 19.99], [-11.91, -5.21, 20.08], [-10.4, -2.9, 20.14], [-7.46, -2.9, 20.14], [-11.91, 2.62, 20.26], [-11.92, -3.07, 21.01], [-8.93, -2.3, 20.99], [-10.98, -0.27, 21.09], [-6.88, -0.27, 21.08], [-11.91, 1.26, 21.32], [-11.91, -1.55, 21.95], [-13.42, -5.72, 22.35], [-13.37, 0.87, 22.34], [-11.91, -4.87, 22.43], [-10.41, -3.28, 22.57], [-13.38, -3.26, 22.68], [-8.93, -1.69, 22.64], [-7.41, -0.85, 22.74], [-10.44, -0.85, 22.74], [-11.9, 1.55, 23.14], [-11.9, -1.26, 23.79], [-12.8, 0.27, 23.98], [-16.94, 0.26, 24.0], [-11.87, -4.31, 24.21], [-8.93, -3.54, 24.17], [-11.82, -2.68, 24.83], [-10.45, -3.66, 24.94], [-13.34, -3.84, 25.07], [-8.86, -1.16, 24.79], [-12.78, -5.58, 25.12], [-13.96, 1.02, 25.0], [-5.31, 0.68, 43.19], [-6.3, 2.86, 41.76], [-3.94, 2.57, 39.79], [-5.3, 0.64, 37.77], [-2.94, 0.36, 36.37], [-3.94, 2.54, 34.05], [-5.3, 0.62, 32.65], [-6.3, 2.82, 30.63], [-3.92, 2.5, 28.64], [-5.29, 0.61, 27.16], [-16.48, -4.27, 43.19], [-17.47, -2.08, 41.76], [-15.11, -2.37, 39.79], [-16.47, -4.31, 37.77], [-14.11, -4.59, 36.37], [-15.1, -2.4, 34.05], [-16.47, -4.33, 32.65], [-17.42, -2.13, 30.61], [-15.05, -2.42, 28.41], [-1.68, 2.2, 27.21], [-4.94, 4.8, 43.19], [-2.96, 0.39, 41.76], [-15.48, -6.5, 39.79], [-4.93, 4.76, 37.77], [-17.46, -2.12, 36.37], [-15.47, -6.52, 34.05], [-4.93, 4.74, 32.65], [-2.99, 0.29, 30.61], [-0.63, 0.04, 28.61], [-4.73, 4.59, 27.1], [-12.76, -2.62, 43.19], [-13.75, -0.44, 41.76], [-11.39, -0.72, 39.79], [-12.75, -2.66, 37.77], [-10.39, -2.94, 36.37], [-11.38, -0.75, 34.05], [-12.75, -2.68, 32.65], [-13.73, -0.49, 30.57], [-11.41, -0.77, 28.43], [-12.54, -2.9, 27.16], [-16.11, -0.15, 43.19], [-14.12, -4.56, 41.76], [-11.76, -4.85, 39.79], [-16.1, -0.19, 37.77], [-13.74, -0.47, 36.37], [-11.75, -4.88, 34.05], [-16.1, -0.21, 32.65], [-14.12, -4.6, 30.6], [-11.67, -4.86, 28.73], [-16.1, 0.02, 27.37], [-9.04, -0.97, 43.19], [-10.03, 1.21, 41.76], [-7.66, 0.92, 39.79], [-9.03, -1.01, 37.77], [-6.67, -1.29, 36.37], [-7.66, 0.89, 34.05], [-9.03, -1.03, 32.65], [-10.05, 1.08, 30.66], [-7.66, 0.87, 28.8], [-8.91, -1.12, 27.54], [-12.38, 1.5, 43.19], [-10.4, -2.91, 41.76], [-8.04, -3.2, 39.79], [-12.38, 1.46, 37.77], [-10.01, 1.18, 36.37], [-8.03, -3.23, 34.05], [-12.37, 1.44, 32.65], [-10.37, -2.94, 30.62], [-7.98, -3.42, 28.6], [-11.92, 1.56, 26.54], [-8.66, 3.15, 43.19], [-6.68, -1.26, 41.76], [-4.31, -1.55, 39.79], [-8.65, 3.11, 37.77], [-6.29, 2.83, 36.37], [-4.31, -1.58, 34.05], [-8.65, 3.09, 32.65], [-6.65, -1.36, 30.62], [-4.29, -1.63, 28.59], [-8.58, 3.01, 27.12]], "largest_force_eV_per_A": 0.053}, "notes_on_the_results": {"warnings": ["Alone, the slab of MgB₇ has states deep in its gap, as a face that isn't fully reconstructed does. Its bare levels, the dipole and the work may therefore be far from a real surface's, and so may the line-up where the crystals hardly bond.", "SrSn₂As₂ has few states at its Fermi level, which its faces, strain or doping can therefore move, and it's calculated without spin–orbit coupling. On this k-mesh its slab shows a gap of 0.30 eV, within which that level is unsure, and the standard errors allow half of it."]}, "run_times": ["structure search with the learned potential PET-MAD and D3 (368 atoms): 1,265 s on 16 vCPUs (AMD EPYC).", "r²SCAN+rVV10 potentials and edges of a bulk crystal in our DFT code (32 atoms): 11 s on 16 vCPUs (Intel Xeon).", "HSE06 band edges of a bulk crystal in our DFT code (32 atoms): 22 s on 16 vCPUs (Intel Xeon).", "r²SCAN+rVV10 relaxation of a slab in our DFT code, 3 runs (80 to 368 atoms): 289 to 2,981 s each on 16 vCPUs (Intel Xeon).", "r²SCAN+rVV10 single point of a slab in our DFT code (368 atoms): 661 s on 60 vCPUs (Intel Xeon).", "r²SCAN+rVV10 single point of a slab in our DFT code, 2 runs (80 to 288 atoms): 134 to 723 s each on 16 vCPUs (Intel Xeon)."]}